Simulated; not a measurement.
{"property": "local vibrational modes of a defect", "host": "silicon", "formula": "Si", "defect": "B on a site of Si paired with Ga on a site of Si", "symbol": "B_Si–Ga_Si", "charge": "0", "space_group_of_the_host": "Fd-3m", "series": ["Local modes of B on a site of Si paired with another defect, in silicon", "Local modes of B_Si–Ga_Si in silicon, by charge", "Local modes of B_Si–Ga_Si(0) across hosts"], "method": "Every value is calculated by DFT, and not measured, in the plane-wave PAW program VASP 6.6.1, and is in the meta-GGA r²SCAN unless it's under another method's name. The cell has 216 sites, on the lattice of r²SCAN in our DFT code, with one mean-value k-point, a cutoff of 500 eV and the PAW files B_GW, Ga_d_GW and Si. Each run began with a rough one in PBEsol. The form and spin that it starts from were the lowest at this charge in HSE06, in a search of many sites, shapes and spins in our DFT code, on an earlier build, in which this charge is stable for some Fermi levels. That leaves out states whose carrier spreads into the host's bands. Such a search misses a lower form in about 4% of cases. r²SCAN relaxed that start, and moved the light atom (B#1) by ±0.02 Å along three axes. The other force constants began as the perfect supercell's in r²SCAN, with guessed springs for new bonds. Those that a local mode needs were then calculated, by further moves along it, until at least 95% of it lay along calculated moves. That analysis is by our own code. To compare methods, r²SCAN, the screened hybrid HSE06 and the GGAs PBEsol and RPBE were each set to relax the defect in a cell of 64 sites with one k-point, and to move it there along the highest of those modes, up to three (only the highest of a degenerate set), allowing for a small change in their shape. All keep that one lattice. Each method's own would change its values. There is no dispersion term, spin–orbit coupling, temperature or zero-point expansion of the lattice.", "lab_check": "For modes of heavier atoms, r²SCAN passed a check against 45 measured lines in semiconductors, with none in an oxide. It found no mode for one. Its harmonic values of the rest were 2.0% off on average and 9% at worst, and its changes between defects in one host were 8% off, with the right sign in 269 of the 270 that were over 3%. HSE06 was about 2% off, and PBEsol and RPBE 3 to 4% too low. Over both H and heavier atoms, 45 isotope shifts were 4.6% off. Most of the measured lines were read in abstracts, reviews and tables, and no mode in a gap of the host's bands was among them.", "known_error": "In four defects in silicon, a 2×2×2 k-mesh changed the local modes in this cell by at most 1.3%. But it changed the two of H beside Pt by 6% and 25%, and H beside Ag didn't converge on it, so a defect with a deep level and a soft bond can be much further off. Harder PAW files at 950 eV changed 115 defects' modes by 0.5% on average and 7% at most. Moving every atom changed three defects' by at most 0.2%. A mode near a band's edge can count as local in one cell and not in another, and one can be missed if it's weakly localised, above all in a gap, or if it lies mostly on a displaced neighbour. Under 1,000 cm⁻¹ HSE06's values, which come from its forces, are now and then rough. ", "definitions": "A local mode here lies outside the perfect crystal's phonon bands (over 1% above their top, or in a gap and 2.5% clear of them), and has at least 30% of its kinetic energy on the light atoms and their neighbours. The defect's other atoms may have modes of their own, which are given apart, and only where they were calculated and lie over 2% above the bands. The point group is that of the atoms within about 3 Å of the defect, to 0.05 Å. Modes that it makes degenerate are given as one, at their mean, since the cell's shape and its k-points can split them, and can lower the point group too. Wavenumbers are harmonic unless they're called anharmonic, and are for each element's commonest isotope. Whether a mode shows in infrared absorption or Raman scattering isn't calculated. A light atom's force constants and own wavenumbers are with every other atom held, along its three principal axes, and aren't lines of a spectrum. Its quartiles are those of the wavenumbers among which its kinetic energy along that axis is shared once all atoms move. Inside the host's bands these are rough, since they rest mostly on the perfect crystal's force constants, and are no sharp lines. A small v is a vacancy.", "notes": ["In the search r²SCAN preferred a somewhat different structure, so in r²SCAN this one may be metastable.", "In the search another spin lay within about 0.1 eV, so its spin is undecided.", "As r²SCAN relaxed it, a distance about the light atoms changed by 0.69 Å, so this may not be the searched form.", "In r²SCAN an empty level lies only 0.14 eV above a filled one of the same spin, which can soften its modes too much.", "HSE06 has no values, as by our test it relaxed to another structure, or put the unpaired electrons elsewhere.", "PBEsol has no values, as by our test it relaxed to another structure, or put the unpaired electrons elsewhere."], "structure_in_r²SCAN": {"shape": "One B lies on a 4-fold site of Si, with 3 Si at 2.04 to 2.05 Å and 1 Ga at 2.30 Å. One Ga lies on a 4-fold site of Si, with 1 B at 2.30 Å and 3 Si at 2.41 to 2.42 Å. Those two atoms are 2.30 Å apart.", "point_group": "C3v", "atoms_Å": {"B#1": "0.000 0.000 0.000", "Si#2": "-1.102 -1.314 1.100", "Si#3": "1.340 1.099 1.091", "Si#4": "-1.092 1.098 -1.341", "Ga#5": "1.337 -1.313 -1.340"}, "largest_force_left_eV/Å": 0.006}, "electrons_in_r²SCAN": {"net_spin_μB": 0, "least_gap_within_one_spin_at_the_k_point_eV": 0.14, "energies_of_other_net_spins_above_it_unrelaxed_with_64_sites_and_one_k_point_eV": {"2 μB": 0.22}}, "top_of_the_host's_phonon_bands_in_r²SCAN": "519 cm⁻¹, from the force constants of a perfect cell of 216 sites.", "local_modes": [{"r²SCAN_wavenumber_cm⁻¹": 647, "degeneracy": 2, "split_in_this_cell_into_cm⁻¹": [659, 634], "lies": "25% above the host's phonon bands", "shares_of_its_kinetic_energy": {"B#1": 0.79, "Si#2": 0.07, "Si#3": 0.06, "Si#4": 0.06}, "isotopes_in_r²SCAN": [{"change": "¹⁰B in place of ¹¹B at B#1", "no_value": "It then mixes with other modes, or no longer counts as local."}], "by_method_with_64_sites_and_one_k_point_cm⁻¹": {"r²SCAN": 649, "RPBE": 654}, "methods'_range_as_%_of_their_mean": 0.7}], "light_atoms_in_r²SCAN": [{"atom": "B#1", "neighbours_Å": {"Si#2": 2.037, "Si#3": 2.048, "Si#4": 2.048, "Ga#5": 2.304}, "principal_axes": [{"axis": "-0.44 -0.79 0.42", "force_constant_eV/Å²": 14.6, "own_wavenumber_cm⁻¹": 601, "quartiles_cm⁻¹": [660, 660, 660]}, {"axis": "0.70 -0.01 0.72", "force_constant_eV/Å²": 13.3, "own_wavenumber_cm⁻¹": 574, "quartiles_cm⁻¹": [630, 630, 630]}, {"axis": "-0.56 0.61 0.56", "force_constant_eV/Å²": 5.62, "own_wavenumber_cm⁻¹": 373, "quartiles_cm⁻¹": [270, 400, 430]}]}], "bonds_by_method_with_64_sites_and_one_k_point_Å": {"mean from B#1 to Si#2, Si#3 and Si#4": {"r²SCAN": 2.048, "RPBE": 2.044}}, "host_crystal": {"primitive_cell_Å": ["0.0000 2.7221 -2.7221", "-2.7221 -2.7221 0.0000", "0.0000 2.7221 2.7221"], "supercell_matrices": {"216 sites": [[-3, -6, -3], [-3, 0, 3], [-3, 0, -3]], "64 sites": [[-2, -4, -2], [-2, 0, 2], [-2, 0, -2]]}}, "run_times": ["r²SCAN relaxation, force constants and local modes, in VASP, in the main cell (216 atoms): 4,812 s on 32 vCPUs (AMD EPYC).", "r²SCAN relaxation and displacements, in VASP, in the small cell (64 atoms): 262 s on 16 vCPUs (AMD EPYC).", "HSE06 relaxation and displacements, in VASP, in the small cell (64 atoms): 749 s on 16 vCPUs (AMD EPYC).", "PBEsol relaxation and displacements, in VASP, in the small cell (64 atoms): 124 s on 16 vCPUs (AMD EPYC).", "RPBE relaxation and displacements, in VASP, in the small cell (64 atoms): 152 s on 16 vCPUs (AMD EPYC).", "r²SCAN single point at another spin, in VASP, in the small cell (64 atoms): 83 s on 16 vCPUs (AMD EPYC)."]}